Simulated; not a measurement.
{"material": "R-3c Ti₂O₃(01-12) on Pmc2₁ AlInN₂(010) [wurtzite (10-10)]", "family": "metals on semiconductors and insulators", "design": {"substrate": "AlInN2", "film": "Ti2O3", "fit": 1}, "method": "One abrupt interface between two stoichiometric slabs in vacuum, at 0 K, with the film strained to the substrate. Indices are on the axes of each space group's standard setting. Each crystal was relaxed beforehand in r²SCAN+rVV10 in VASP. The learned potential PET-MAD ranked its faces and endings, and with D3 chose the arrangement, and but for magnetic metals and some other magnets set the film's thinning and inner displacements and each slab's far face, which DFT holds as they are. r²SCAN+rVV10 in our DFT code (PAW, 480 eV, dipole correction) relaxed up to 6 Å on each side of the interface, and the same atoms of each slab alone, for up to three pairs of endings. The values are those of the pair with the highest work of separation less the cost of its two cuts, which is the potential's less what the bare slabs gain in DFT. Band edges are those of the unstrained bulk crystals in HSE06, plus any spin–orbit shift from r²SCAN in VASP, lined up by the atoms' potentials in each slab's middle, and followed to the interface along any field there.", "check_against_measurements": {"summary": "The barriers were compared with published measurements on 249 pairs, whatever face was measured and with a pair's two barriers related by its measured gap, and were 0.45 eV off for electrons and 0.53 for holes (root mean square), with the largest misses on wide gaps. Their differences between two substrates under one metal beat predicting none, though for electrons only narrowly without the gaps of over 5 eV, but those between two metals on one substrate didn't: they were 0.44 eV off against 0.38, though 70% of those measured at 0.2 eV or more had the right sign. The works were compared with those of 62 pairs, mostly from liquid drops on ceramics or glass and then raised by 28% (the median by which the solid metals' calculated surface energies exceed their liquids' measured surface tensions), and were 0.76 J/m² too high on average, most of all on nitrides, SiC and diamond, and their differences were worse than predicting none (1.04 against 0.54 J/m²). The dipole is unchecked. Where two metals' barriers were calculated to differ by 0.65 eV or more, the measured difference was typically a third of that, so a ranking of metals is the calculation's, and may not hold in real contacts. The 25 electron barriers that were calculated at 0.6 eV or less, with 1.5 eV or more for holes, were 0.5 eV too low on average. About a fifth of the library was added after this comparison: most of its magnets, ordered alloys and semimetals, every crystal of over 24 atoms, and those with Pr, Nd or a noble gas. Eleven electron barriers with those metals, seven of them Cr's, were then 0.77 eV off, or 0.43 without Cr on BN, which was 2.2 eV too low. Three more were stopped unfinished.", "properties": {"electron barrier": {"bar": "missed, with an error in a change of substrate of 0.63 eV, against a bar of 0.40 and 1.31 for predicting no change", "least_change_taken_as_resolved": "0.65 eV"}, "hole barrier": {"bar": "missed, with an error in a change of substrate of 0.80 eV, against a bar of 0.40 and 1.71 for predicting no change", "least_change_taken_as_resolved": "0.8 eV"}}, "failed": {"a barrier's change between two metals on one substrate": "an error of 0.44 eV, against a bar of 0.40 and 0.38 for predicting no change", "work of separation": "an error in a change of 1.04 J/m², against a bar of 0.45 and 0.54 for predicting no change"}}, "known_limit": "Against measurements of liquid metals on crystals with a gap, this method's works of separation did worse than predicting no change. They are those of ideal, clean faces, and can be many times the measured ones, above all on diamond, SiC and nitrides.", "warnings": ["Under this face, AlInN₂'s ordered cell has planes with unlike shares of In and Al, where a random alloy's are alike. So its bare levels and the values belong to this ordering and ending, and needn't be the alloy's.", "AlInN₂ is a small ordered cell, which stands for a crystal whose mixed atoms are usually disordered. Its gap and band edges may differ from a random one's by a few tenths of an eV.", "Nothing tests how far the two crystals would react in time, or whether this interface could be grown. Other faces, endings or oxygen contents can give very different values."], "caution": "Some of these results are doubtful; see the notes after them.", "substrate": {"formula": "AlInN2", "space_group": "Pmc2_1", "lattice_lengths_A": [3.288, 5.762, 5.368], "face": "(010)", "cells_in_the_ending": 1, "outer_planes_before_relaxing": "InN, AlN at 1.0 Å, AlN at 2.7 Å", "on_the_relaxed_bare_face": "each element's outermost atom lies at a depth of 0.0 Å for N, 0.1 Å for In and 0.8 Å for Al", "hse06_gap_eV": 2.51, "r2scan_rvv10_gap_without_spin_orbit_coupling_eV": 1.75, "spin_orbit_coupling_included": true, "bare_ionisation_energy_eV": 6.04, "bare_electron_affinity_eV": 3.53}, "film": {"formula": "Ti2O3", "space_group": "R-3c", "lattice_lengths_A": [5.09, 5.09, 13.769], "face": "(01-12)", "cells_in_the_ending": 1, "outer_planes_before_relaxing": "O₂, Ti₂ at 0.5 Å, O₂ at 1.2 Å, Ti₂ at 1.9 Å", "on_the_relaxed_bare_face": "each element's outermost atom lies at a depth of 0.0 Å for O and 0.6 Å for Ti", "note": "The lattice lengths are the unstrained crystal's, and the bare levels the strained film's.", "bare_work_function_eV": 2.9}, "fit": "2 cells of Ti₂O₃(01-12) on 3 of AlInN₂(010), with [01-1-1] along [001], in 53.0 Å² and 176 atoms; the film is strained by −1.5% and −3.1% in the plane and +2.1% along its normal", "values": {"electron_barrier_eV": 0.12, "hole_barrier_eV": 2.4, "work_of_separation_J_per_m2": 1.92, "shortest_distance_across_A": 1.91, "interface_dipole_eV": -0.74}, "standard_errors": {"electron_barrier_eV": 0.2, "hole_barrier_eV": 0.2, "interface_dipole_eV": 0.2}, "definitions": {"electron_barrier_eV": "The substrate's conduction edge less the Fermi level.", "hole_barrier_eV": "The Fermi level less the substrate's valence edge.", "work_of_separation_J_per_m2": "The energy to part the interface into two relaxed slabs, with the film still strained.", "shortest_distance_across_A": "The shortest distance between an atom of the substrate and one of the film.", "interface_dipole_eV": "How far joining raises the film's levels against the substrate's, from where a common vacuum level puts them.", "standard_errors": "Rough allowances for tied endings, a field in a slab, charge in r²SCAN's bands or a semimetal's gap on the k-mesh. They aren't statistical, and leave out the method's own error."}, "search": ["the learned potential PET-MAD, with D3's dispersion, relaxed 32 placings, and has a work of separation of 2.15 J/m² for this one", "AlInN₂ ends, before relaxing and in one cell of its face, in InN, AlN at 1.0 Å, AlN at 2.7 Å", "Ti₂O₃ ends, before relaxing and in one cell of its face, in O₂, Ti₂ at 0.5 Å, O₂ at 1.2 Å, Ti₂ at 1.9 Å", "AlInN₂'s indices are on its ordered cell's axes, and its (010) is the (10-10) face of its parent wurtzite"], "other_endings": [], "bonding": "shortest distance across 1.91 Å (Ti–N, the film's atom first); contacts within 1.17 times their covalent radii and 0.7 Å of both atoms' shortest: Ti–N 5.7 per nm² at 1.91–2.06 Å, O–In 1.9 per nm² at 2.34 Å, Ti–Al 1.9 per nm² at 2.57 Å, Ti–In 3.8 per nm² at 2.76–2.84 Å", "structure": {"cell_A": [[0.0, 5.368, 0.0], [-9.864, 0.0, 0.0], [0.0, 0.0, 50.4]], "symbols": "In N Al N N Al N In In N Al N N Al N In In N Al N N Al N In In N Al N N Al N In In N Al N N Al N In In N Al N N Al N In In N Al N N Al N In In N Al N N Al N In In N Al N N Al N In In N Al N N Al N In In N Al N N Al N In In N Al N N Al N In O O Ti Ti O O Ti Ti O O O O Ti Ti O O Ti Ti O O O O Ti Ti O O Ti Ti O O O O Ti Ti O O Ti Ti O O O O Ti Ti O O Ti Ti O O O O Ti Ti O O Ti Ti O O O O Ti Ti O O Ti Ti O O O O Ti Ti O O Ti Ti O O", "substrate_atoms": 96, "positions_from_the_learned_potential_A": [[-6.58, 5.17, 6.92], [-6.58, 3.13, 6.76], [-4.93, 2.66, 7.55], [-4.93, 0.78, 7.79], [-4.93, 3.48, 9.31], [-4.93, 5.35, 9.53], [-6.58, 0.51, 10.34], [-6.58, 2.69, 10.41], [-6.58, 5.36, 12.44], [-6.58, 3.18, 12.52], [-4.93, 2.67, 13.38], [-4.93, 0.8, 13.53], [-4.93, 3.48, 15.08], [-4.93, 5.36, 15.23], [-6.58, 0.5, 16.09], [-6.58, 2.68, 16.17], [-6.58, 5.36, 18.2], [-6.58, 3.18, 18.28], [-4.93, 2.67, 19.14], [-4.93, 0.8, 19.3], [-4.93, 3.48, 20.84], [-4.93, 5.36, 20.99], [-6.58, 0.5, 21.85], [-6.58, 2.68, 21.93], [-6.53, 5.35, 23.91], [-6.57, 3.18, 24.03], [-4.91, 2.7, 24.86], [-4.94, 0.83, 25.09], [-4.89, 3.57, 26.5], [-5.0, 0.04, 26.77], [-6.76, 0.36, 27.6], [-6.51, 2.8, 27.7], [-3.29, 5.17, 6.92], [-3.29, 3.13, 6.76], [-1.64, 2.66, 7.55], [-1.65, 0.78, 7.79], [-1.65, 3.48, 9.31], [-1.64, 5.35, 9.53], [-3.29, 0.51, 10.34], [-3.29, 2.69, 10.41], [-3.29, 5.36, 12.44], [-3.29, 3.18, 12.52], [-1.64, 2.67, 13.38], [-1.64, 0.8, 13.53], [-1.64, 3.48, 15.08], [-1.64, 5.36, 15.23], [-3.29, 0.5, 16.09], [-3.29, 2.68, 16.17], [-3.29, 5.36, 18.2], [-3.29, 3.18, 18.28], [-1.64, 2.67, 19.14], [-1.64, 0.8, 19.3], [-1.64, 3.48, 20.84], [-1.64, 5.36, 20.99], [-3.29, 0.5, 21.85], [-3.29, 2.68, 21.93], [-3.27, 0.01, 23.99], [-3.25, 3.19, 24.04], [-1.63, 2.68, 24.96], [-1.63, 0.8, 25.18], [-1.63, 3.51, 26.68], [-1.5, 0.0, 26.88], [-3.43, 0.59, 27.86], [-3.33, 2.84, 27.75], [-0.0, 5.17, 6.92], [-0.0, 3.13, 6.76], [-8.22, 2.66, 7.55], [-8.22, 0.78, 7.79], [-8.22, 3.48, 9.31], [-8.22, 5.35, 9.53], [-0.0, 0.51, 10.34], [-0.0, 2.69, 10.41], [0.0, 5.36, 12.44], [0.0, 3.18, 12.52], [-8.22, 2.67, 13.38], [-8.22, 0.8, 13.53], [-8.22, 3.48, 15.08], [-8.22, 5.36, 15.23], [0.0, 0.5, 16.09], [0.0, 2.68, 16.17], [0.0, 5.36, 18.2], [0.0, 3.18, 18.28], [-8.22, 2.67, 19.14], [-8.22, 0.8, 19.3], [-8.22, 3.48, 20.84], [-8.22, 5.36, 20.99], [0.0, 0.5, 21.85], [0.0, 2.68, 21.93], [-0.07, 5.35, 23.91], [-0.02, 3.17, 24.04], [-8.23, 2.62, 24.85], [-8.23, 0.74, 24.9], [-8.24, 3.37, 26.54], [-8.26, 5.23, 26.49], [-9.63, 0.4, 27.73], [-9.82, 2.79, 27.94], [-9.17, 3.87, 43.64], [-0.27, 1.18, 43.63], [-5.75, 4.84, 43.05], [-8.62, 2.16, 43.04], [-7.49, 0.62, 42.51], [-6.88, 3.3, 42.5], [-8.45, 4.44, 41.77], [-0.99, 1.75, 41.76], [-0.29, 5.31, 41.2], [-9.15, 2.63, 41.2], [-6.69, 1.89, 39.85], [-7.68, 4.57, 39.85], [-8.38, 2.75, 39.36], [-1.06, 0.07, 39.36], [-0.13, 3.83, 38.65], [-9.31, 1.14, 38.65], [-5.96, 2.22, 37.92], [-8.41, 4.9, 37.91], [-7.67, 3.07, 37.46], [-6.71, 0.39, 37.46], [-9.17, 4.92, 36.05], [-0.27, 2.24, 36.06], [-1.02, 0.42, 35.6], [-8.43, 3.1, 35.6], [-7.51, 1.51, 34.89], [-6.84, 4.16, 34.95], [-8.39, 5.26, 34.14], [-1.0, 2.58, 34.15], [-0.27, 0.75, 33.72], [-9.18, 3.48, 33.7], [-6.7, 2.63, 32.35], [-7.53, 5.22, 32.47], [-8.4, 3.55, 31.73], [-6.01, 0.81, 31.76], [-0.19, 4.56, 31.16], [-9.42, 2.0, 31.3], [-6.12, 3.12, 30.43], [-8.03, 0.34, 28.99], [-7.75, 4.1, 29.95], [-7.0, 1.34, 30.22], [-4.24, 3.87, 43.64], [-5.2, 1.18, 43.63], [-0.82, 4.84, 43.05], [-3.69, 2.16, 43.04], [-2.56, 0.62, 42.51], [-1.95, 3.3, 42.5], [-3.52, 4.44, 41.77], [-5.92, 1.75, 41.76], [-5.22, 5.31, 41.2], [-4.22, 2.63, 41.2], [-1.76, 1.89, 39.85], [-2.75, 4.57, 39.85], [-3.45, 2.75, 39.36], [-5.99, 0.07, 39.36], [-5.06, 3.83, 38.65], [-4.38, 1.14, 38.65], [-1.03, 2.22, 37.92], [-3.48, 4.9, 37.91], [-2.74, 3.07, 37.46], [-1.78, 0.39, 37.46], [-4.24, 4.92, 36.05], [-5.2, 2.24, 36.06], [-5.95, 0.42, 35.6], [-3.49, 3.1, 35.6], [-2.6, 1.49, 34.89], [-1.92, 4.18, 34.9], [-3.47, 5.26, 34.07], [-5.91, 2.59, 34.15], [-5.18, 0.77, 33.67], [-4.25, 3.47, 33.65], [-1.89, 2.54, 32.39], [-2.7, 5.21, 32.32], [-3.47, 3.5, 31.69], [-0.94, 0.8, 31.83], [-5.01, 4.7, 30.83], [-4.44, 1.92, 30.9], [-1.15, 3.07, 30.55], [-3.45, 0.4, 29.77], [-2.77, 3.94, 29.8], [-1.87, 1.23, 30.11]], "relaxed_positions_A": [[-6.58, 5.17, 6.92], [-6.58, 3.13, 6.76], [-4.93, 2.66, 7.55], [-4.93, 0.78, 7.79], [-4.93, 3.48, 9.31], [-4.93, 5.35, 9.53], [-6.58, 0.51, 10.34], [-6.58, 2.69, 10.41], [-6.58, 5.36, 12.44], [-6.58, 3.18, 12.52], [-4.93, 2.67, 13.38], [-4.93, 0.8, 13.53], [-4.93, 3.48, 15.08], [-4.93, 5.36, 15.23], [-6.58, 0.5, 16.09], [-6.58, 2.68, 16.17], [-6.58, 5.36, 18.2], [-6.58, 3.18, 18.28], [-4.93, 2.67, 19.14], [-4.93, 0.8, 19.3], [-4.93, 3.48, 20.84], [-4.93, 5.36, 20.99], [-6.58, 0.5, 21.85], [-6.58, 2.68, 21.93], [-6.52, 5.35, 23.93], [-6.56, 3.18, 24.03], [-4.91, 2.71, 24.89], [-4.94, 0.84, 25.12], [-4.87, 3.57, 26.54], [-5.0, 0.04, 26.83], [-6.77, 0.39, 27.61], [-6.53, 2.79, 27.7], [-3.29, 5.17, 6.92], [-3.29, 3.13, 6.76], [-1.64, 2.66, 7.55], [-1.65, 0.78, 7.79], [-1.65, 3.48, 9.31], [-1.64, 5.35, 9.53], [-3.29, 0.51, 10.34], [-3.29, 2.69, 10.41], [-3.29, 5.36, 12.44], [-3.29, 3.18, 12.52], [-1.64, 2.67, 13.38], [-1.64, 0.8, 13.53], [-1.64, 3.48, 15.08], [-1.64, 5.36, 15.23], [-3.29, 0.5, 16.09], [-3.29, 2.68, 16.17], [-3.29, 5.36, 18.2], [-3.29, 3.18, 18.28], [-1.64, 2.67, 19.14], [-1.64, 0.8, 19.3], [-1.64, 3.48, 20.84], [-1.64, 5.36, 20.99], [-3.29, 0.5, 21.85], [-3.29, 2.68, 21.93], [-3.27, 0.02, 24.03], [-3.26, 3.19, 24.03], [-1.63, 2.7, 24.96], [-1.64, 0.82, 25.19], [-1.64, 3.53, 26.65], [-1.53, 0.02, 26.92], [-3.42, 0.6, 27.89], [-3.29, 2.82, 27.75], [-0.0, 5.17, 6.92], [-0.0, 3.13, 6.76], [-8.22, 2.66, 7.55], [-8.22, 0.78, 7.79], [-8.22, 3.48, 9.31], [-8.22, 5.35, 9.53], [-0.0, 0.51, 10.34], [-0.0, 2.69, 10.41], [0.0, 5.36, 12.44], [0.0, 3.18, 12.52], [-8.22, 2.67, 13.38], [-8.22, 0.8, 13.53], [-8.22, 3.48, 15.08], [-8.22, 5.36, 15.23], [0.0, 0.5, 16.09], [0.0, 2.68, 16.17], [0.0, 5.36, 18.2], [0.0, 3.18, 18.28], [-8.22, 2.67, 19.14], [-8.22, 0.8, 19.3], [-8.22, 3.48, 20.84], [-8.22, 5.36, 20.99], [0.0, 0.5, 21.85], [0.0, 2.68, 21.93], [-0.08, 5.35, 23.94], [-0.02, 3.18, 24.03], [-8.23, 2.63, 24.85], [-8.23, 0.76, 24.9], [-8.23, 3.39, 26.52], [-8.27, 5.26, 26.51], [-9.64, 0.41, 27.72], [-9.82, 2.79, 27.9], [-9.18, 3.89, 43.64], [-0.28, 1.2, 43.63], [-5.77, 4.86, 43.06], [-8.63, 2.18, 43.05], [-7.51, 0.64, 42.52], [-6.89, 3.32, 42.51], [-8.46, 4.46, 41.78], [-1.01, 1.77, 41.77], [-0.3, 5.33, 41.21], [-9.16, 2.65, 41.2], [-6.7, 1.91, 39.85], [-7.7, 4.59, 39.85], [-8.39, 2.77, 39.37], [-1.07, 0.09, 39.37], [-0.14, 3.85, 38.66], [-9.33, 1.16, 38.66], [-5.97, 2.24, 37.92], [-8.43, 4.92, 37.92], [-7.68, 3.09, 37.47], [-6.72, 0.41, 37.47], [-9.19, 4.94, 36.06], [-0.28, 2.26, 36.06], [-1.03, 0.44, 35.61], [-8.44, 3.12, 35.61], [-7.53, 1.52, 34.88], [-6.84, 4.19, 34.93], [-8.41, 5.27, 34.15], [-1.02, 2.61, 34.14], [-0.26, 0.78, 33.73], [-9.21, 3.5, 33.69], [-6.72, 2.6, 32.34], [-7.55, 5.23, 32.46], [-8.4, 3.52, 31.74], [-6.0, 0.8, 31.8], [-0.19, 4.54, 31.14], [-9.41, 1.98, 31.23], [-6.1, 3.07, 30.41], [-8.05, 0.34, 29.03], [-7.73, 4.1, 29.98], [-6.97, 1.32, 30.19], [-4.25, 3.89, 43.64], [-5.21, 1.2, 43.63], [-0.83, 4.86, 43.06], [-3.7, 2.18, 43.05], [-2.57, 0.64, 42.52], [-1.96, 3.32, 42.51], [-3.53, 4.46, 41.78], [-5.94, 1.77, 41.77], [-5.24, 5.33, 41.21], [-4.23, 2.65, 41.2], [-1.77, 1.91, 39.85], [-2.77, 4.59, 39.85], [-3.46, 2.77, 39.37], [-6.01, 0.09, 39.37], [-5.08, 3.85, 38.66], [-4.39, 1.16, 38.66], [-1.04, 2.24, 37.92], [-3.49, 4.92, 37.92], [-2.75, 3.09, 37.47], [-1.79, 0.41, 37.47], [-4.25, 4.94, 36.06], [-5.21, 2.26, 36.06], [-5.96, 0.44, 35.61], [-3.51, 3.12, 35.61], [-2.61, 1.5, 34.88], [-1.92, 4.2, 34.89], [-3.48, 5.27, 34.08], [-5.93, 2.61, 34.14], [-5.19, 0.79, 33.68], [-4.25, 3.47, 33.66], [-1.87, 2.53, 32.35], [-2.69, 5.22, 32.29], [-3.48, 3.48, 31.73], [-0.95, 0.78, 31.86], [-5.02, 4.66, 30.88], [-4.43, 1.91, 30.9], [-1.11, 3.04, 30.48], [-3.44, 0.37, 29.85], [-2.78, 3.89, 29.76], [-1.84, 1.18, 30.1]], "largest_force_eV_per_A": 0.062}, "notes_on_the_results": {"warnings": ["The Fermi level has reached r²SCAN's own conduction band, whose carriers hold it back, so the barriers are less sure. The edges are read just behind the relaxed atoms.", "The joined cell has rearranged, moving an atom of Ti in Ti₂O₃ by 1.4 Å, and another search could end elsewhere.", "The crystals have begun to react or mix, and the values include that. These atoms have lost at least half of their shortest bonds to their own crystal, and are bonded to the other: 1 Ti of Ti₂O₃ (from O to N)."]}, "run_times": ["structure search with the learned potential PET-MAD and D3 (176 atoms): 371 s on 16 vCPUs (AMD EPYC).", "r²SCAN+rVV10 potentials and edges of a bulk crystal in our DFT code (8 atoms): 5 s on 16 vCPUs (AMD EPYC).", "HSE06 band edges of a bulk crystal in our DFT code (8 atoms): 9 s on 16 vCPUs (AMD EPYC).", "r²SCAN+rVV10 relaxation of a slab in our DFT code, 3 runs (80 to 176 atoms): 102 to 567 s each on 16 vCPUs (Intel Xeon).", "r²SCAN+rVV10 single point of a slab in our DFT code, 3 runs (80 to 176 atoms): 65 to 314 s each on 16 vCPUs (AMD EPYC)."]}